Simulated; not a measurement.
{"formula": "Ra2HgO2Br2", "space_group": "C2/m", "property": "Bader charges", "method": {"name": "r²SCAN+rVV10, with Bader's analysis of the density", "program": "our DFT code", "known_error": "In our tests on over 100 crystals, our DFT code's and VASP's mean charges of an element differed by 0.01 e in the median, and by about 0.3 e at most, in perchlorates, where our DFT code's match a calculation with all the electrons."}, "notes": ["A Bader charge is not an oxidation state: in a salt it's usually smaller, and in an alloy it also counts how the atoms share the space.", "Our own script averages the atoms' charges, and gives any maximum of the density on a bond between two like atoms of a non-metal or metalloid to those atoms.", "The values leave out spin–orbit coupling.", "The remaining notes are on the crystal's structure and ground state.", "Nearly all the compounds of Ra from which the hull is built are copies of like elements' compounds, so a missing competing phase is likelier than usual.", "The gap in r²SCAN+rVV10 is typically 20 to 30% too narrow, by our tests."], "structure": {"cell": {"a": 12.27, "b": 4.371, "c": 8.486, "beta": 121.69}, "sites": [["Ra", "4i", 0.1919, 0, 0.754], ["Hg", "2a", 0, 0, 0], ["O", "4i", 0.1809, 0, 0.0635], ["Br", "4i", 0.4272, 0, 0.6424]], "relaxed_in": "r²SCAN+rVV10", "starting_structure": "a guess, made by putting other elements into another crystal's structure, with its cell estimated from like compounds, by learned potentials and a fit to DFT's volumes"}, "values": {"mean_charges_e": {"Ra": 1.61, "Hg": 0.82, "O": -1.23, "Br": -0.79}, "mean_basin_volumes_Å3": {"Ra": 30.0, "Hg": 25.2, "O": 16.0, "Br": 38.2}}, "ground_state": {"method": "r²SCAN+rVV10", "program": "our DFT code", "energy_above_hull_meV_per_atom": 0, "magnetic_order": "none"}, "run_times": {"this_property": ["Our DFT code, r²SCAN+rVV10 single point with Bader charges (7 atoms, 200 k-points): 46 s on 4 vCPUs (Intel Xeon)."]}}